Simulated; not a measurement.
{"material": "amorphous Si₄₄Y₃₁Sc₂₅ oxynitride with 21% N", "family": "silicate, aluminate and oxynitride glasses", "design": {"Al": 0, "Mg": 0, "Sr": 0, "La": 0, "Y": 31, "Sc": 25, "Ta": 0, "Ti": 0, "nitrogen": 21}, "nominal_atomic_percent": {"Si": 17.21, "Y": 12.13, "Sc": 9.78, "O": 48.1, "N": 12.79}, "method": "One small cell of this glass, which a learned potential quenched from the melt. r²SCAN in the DFT code relaxed the atoms without spin, in a cell whose volume the potential had set, and HSE06 was run on the result. A gap lies between a cell's highest filled and lowest empty levels at Γ, so tail and defect states count. The formation energy is from the elements' crystals and O₂ and N₂ molecules, with no correction. The quench is many orders of magnitude faster than any real melt's, and the glass has no hydrogen or pores, so a deposited film may be denser or lighter. This composition may crystallise, unmix or lose nitrogen when it is really melted.", "check_against_measurements": "None of these values has been checked against measurements.", "atoms_in_the_cell": {"N": 10, "O": 40, "Sc": 8, "Si": 14, "Y": 10}, "shows_crystalline_order": false, "formation_energy_ev_per_atom": -2.985, "r2scan_gap_ev": 3.321, "hse06_gap_ev": 4.199, "relaxation": {"converged": true, "steps": 8, "energy_change_ev": -0.148, "largest_force_left_ev_per_angstrom": 0.047}, "structure_from_the_learned_potential": {"cubic_cell_side_angstrom": 10.175, "positions_angstrom": {"N": [[4.502, 8.287, 1.628], [2.303, 0.583, 1.994], [7.742, 9.263, 7.603], [4.843, 6.555, 9.253], [8.822, 3.934, 2.255], [9.739, 0.503, 2.41], [1.519, 1.408, 5.517], [9.986, 8.411, 9.077], [0.98, 8.048, 1.397], [8.912, 1.002, 9.04]], "O": [[7.618, 6.523, 8.801], [7.679, 6.995, 5.744], [1.141, 9.236, 3.915], [10.078, 7.0, 6.017], [5.297, 0.7, 2.839], [5.561, 9.054, 9.616], [8.244, 7.195, 3.331], [3.825, 3.187, 7.035], [2.79, 6.524, 2.999], [3.932, 2.78, 0.468], [3.52, 6.395, 6.417], [1.58, 1.316, 8.238], [1.313, 4.315, 7.29], [6.649, 6.965, 1.101], [5.397, 6.699, 3.626], [1.168, 5.158, 1.66], [2.48, 9.316, 6.622], [8.786, 5.007, 4.722], [0.421, 6.581, 3.741], [7.646, 9.491, 4.878], [0.34, 3.238, 0.244], [4.619, 0.688, 8.078], [10.156, 9.974, 6.835], [5.817, 3.615, 2.075], [3.743, 8.509, 4.254], [8.864, 3.958, 7.673], [2.654, 9.005, 9.568], [7.748, 9.431, 1.03], [3.372, 2.898, 3.783], [9.359, 5.752, 0.223], [1.68, 6.594, 9.062], [6.176, 4.286, 9.784], [4.792, 1.33, 5.469], [6.355, 1.706, 0.258], [6.139, 4.295, 4.735], [6.057, 5.084, 7.298], [5.639, 8.215, 6.307], [8.539, 2.527, 4.724], [6.427, 2.216, 7.277], [0.769, 3.518, 3.935]], "Sc": [[5.465, 6.189, 5.669], [6.72, 0.585, 8.66], [7.448, 3.702, 6.316], [2.115, 3.299, 5.575], [5.339, 2.573, 3.818], [0.052, 2.627, 8.487], [8.514, 1.123, 0.932], [8.451, 7.645, 0.216]], "Si": [[5.543, 3.112, 0.557], [1.347, 8.059, 9.795], [5.347, 7.638, 0.312], [9.259, 9.697, 8.22], [1.527, 0.455, 6.892], [4.826, 1.901, 6.985], [9.084, 6.666, 4.686], [4.099, 7.513, 3.036], [9.89, 4.514, 1.082], [9.341, 3.684, 3.854], [0.97, 9.722, 2.302], [1.272, 6.647, 2.361], [7.235, 8.557, 6.18], [6.258, 5.642, 8.826]], "Y": [[2.102, 2.843, 1.965], [3.172, 0.424, 4.172], [6.708, 8.994, 2.858], [9.806, 5.959, 7.999], [1.927, 7.546, 5.278], [4.076, 0.261, 0.665], [6.994, 5.37, 2.721], [3.197, 5.105, 8.169], [4.137, 8.562, 7.879], [9.589, 0.541, 4.666]]}}, "structure_relaxed_by_dft": {"cubic_cell_side_angstrom": 10.175, "positions_angstrom": {"N": [[4.469, 8.265, 1.635], [2.331, 0.559, 2.024], [7.742, 9.241, 7.64], [4.817, 6.542, 9.247], [8.864, 3.969, 2.274], [9.782, 0.532, 2.39], [1.544, 1.419, 5.495], [9.99, 8.396, 9.09], [1.015, 8.054, 1.416], [8.893, 0.964, 9.117]], "O": [[7.593, 6.488, 8.772], [7.643, 6.98, 5.734], [1.154, 9.225, 3.921], [10.039, 7.094, 6.021], [5.303, 0.689, 2.813], [5.544, 9.035, 9.621], [8.247, 7.19, 3.337], [3.824, 3.17, 7.015], [2.768, 6.527, 3.069], [3.913, 2.772, 0.501], [3.553, 6.456, 6.447], [1.577, 1.393, 8.235], [1.354, 4.453, 7.146], [6.63, 6.953, 1.091], [5.394, 6.699, 3.615], [1.17, 5.183, 1.644], [2.441, 9.34, 6.628], [8.816, 5.002, 4.774], [0.415, 6.571, 3.763], [7.669, 9.477, 4.901], [0.345, 3.3, 0.213], [4.643, 0.68, 8.023], [10.131, 10.074, 6.867], [5.842, 3.601, 2.051], [3.773, 8.5, 4.272], [8.895, 3.93, 7.668], [2.632, 9.013, 9.565], [7.734, 9.393, 1.049], [3.379, 2.863, 3.751], [9.322, 5.772, 0.216], [1.685, 6.575, 9.094], [6.126, 4.251, 9.731], [4.852, 1.358, 5.429], [6.319, 1.689, 0.25], [6.163, 4.304, 4.706], [6.024, 5.074, 7.273], [5.645, 8.226, 6.318], [8.582, 2.54, 4.717], [6.45, 2.225, 7.274], [0.813, 3.556, 3.925]], "Sc": [[5.479, 6.222, 5.672], [6.695, 0.571, 8.653], [7.463, 3.716, 6.313], [2.138, 3.301, 5.536], [5.342, 2.56, 3.772], [10.148, 2.56, 8.542], [8.455, 1.072, 0.973], [8.398, 7.621, 0.16]], "Si": [[5.523, 3.099, 0.543], [1.347, 8.047, 9.813], [5.31, 7.619, 0.314], [9.259, 9.686, 8.241], [1.52, 0.507, 6.901], [4.855, 1.909, 6.946], [9.074, 6.667, 4.7], [4.084, 7.505, 3.051], [9.892, 4.554, 1.073], [9.385, 3.708, 3.866], [0.987, 9.703, 2.31], [1.262, 6.647, 2.382], [7.242, 8.547, 6.203], [6.224, 5.626, 8.805]], "Y": [[2.077, 2.799, 1.989], [3.212, 0.41, 4.188], [6.706, 8.92, 2.892], [9.858, 5.948, 7.975], [1.912, 7.553, 5.277], [4.105, 0.263, 0.707], [6.998, 5.351, 2.743], [3.187, 5.079, 8.151], [4.103, 8.547, 7.884], [9.614, 0.542, 4.642]]}}, "run_times": ["a learned potential's quench at 7 K/ps in LAMMPS, 4 melts to a run, 4 runs (399 to 401 atoms): 4,269 to 4,955 s each on 4 vCPUs (AMD EPYC).", "a learned potential's quench of 6 small cells in LAMMPS (79 atoms): 238 s on 4 vCPUs (AMD EPYC).", "r²SCAN relaxation, 6 runs (77 to 82 atoms): 20 to 61 s each on 16 vCPUs (AMD EPYC, Intel Xeon).", "r²SCAN single point, 6 runs (77 to 82 atoms): 6 to 16 s each on 16 vCPUs (AMD EPYC, Intel Xeon).", "HSE06 single point, 6 runs (77 to 82 atoms): 16 to 40 s each on 16 vCPUs (AMD EPYC, Intel Xeon)."]}